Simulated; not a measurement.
{"formula": "FeCo5Pt12", "space_group": "Cmmm", "property": "plasma frequency and Fermi velocity", "method": {"name": "r²SCAN", "program": "The DFT code and BoltzTraP2 26.3.1", "known_error": "In our tests on 28 metals, its plasma frequencies missed the measured ones by 13% in the median and were mostly too high, most of all in the magnets Fe and FeSn, at 1.7 and 2.6 times the measured."}, "notes": ["BoltzTraP2 interpolated the bands from 6552 irreducible k-points. The sums over the Fermi surface are at 300 K, without spin–orbit coupling. The plasma frequency is Drude's, unscreened. All electrons are taken to have one mean free path λ, which isn't calculated. Correlations that make electrons heavier are left out.", "These are the figures of the magnetic order that is given, and can change much with that order.", "The remaining notes are on the crystal's structure and ground state.", "r²SCAN can give a metal moments that are too large, or that the real one lacks, and can choose the wrong order."], "values": {"plasma_frequency_eV": 5.91, "rms_fermi_velocity_1e5_m_per_s": 5.98, "resistivity_times_mean_free_path_1e-16_ohm_m2": 10.4, "lowest_plasma_frequency_eV": 5.0, "highest_plasma_frequency_eV": 6.41, "resistivity_times_mean_free_path_along_best_axis_1e-16_ohm_m2": 8.32, "resistivity_times_mean_free_path_along_worst_axis_1e-16_ohm_m2": 15.4, "spin_polarisation_of_current_percent": 56}, "structure": {"cell": {"a": 11.448, "b": 11.534, "c": 3.844}, "sites": [["Fe", "2a", 0, 0, 0], ["Co", "2c", 0.5, 0, 0.5], ["Co", "4i", 0, 0.3368, 0], ["Co", "4j", 0, 0.1678, 0.5], ["Pt", "4g", 0.3413, 0, 0], ["Pt", "4h", 0.1571, 0, 0.5], ["Pt", "8p", 0.157, 0.1675, 0], ["Pt", "8q", 0.1578, 0.3336, 0.5]], "relaxed_in": "r²SCAN", "starting_structure": "a guess, made by putting other elements into another crystal's structure, and relaxing or resizing it with learned potentials"}, "ground_state": {"method": "r²SCAN", "program": "dft", "energy_above_hull_meV_per_atom": 0, "magnetic_order": "ferromagnetic"}, "notes_on_the_results": {"notes": ["The plasma frequency is 6.41 eV along c, 6.21 along b and 5.00 along a, with a root mean square of 5.91.", "The resistivity times λ is 8.32 × 10⁻¹⁶ Ω m² along c, 9.60 along b and 15.4 along a, with a harmonic mean of 10.4.", "The mean plasma frequency is 5.21 eV for the majority spin and 2.78 eV for the minority spin, which add in squares. In these sums the two spins have 0.17 and 0.35 states per eV and atom, with root-mean-square velocities of 9.16 and 3.45 × 10⁵ m/s. With one relaxation time, the current's spin polarisation is 56%, in favour of the majority spin."]}, "run_times": {"this_property": ["r²SCAN single point with band energies, 58 runs (18 atoms, 768 k-points, spin-polarised): from 58 s (bands at 224 k-points) to 7.1 min (bands at 226 k-points) on 16 vCPUs, summing to 3.0 h.", "BoltzTraP2, band interpolation and Boltzmann transport, 5 runs (18 atoms): from 20 s (27 bands, 60 irreducible k-points) to 75 s (28 bands, 2,465 irreducible k-points) on 4 vCPUs (AMD EPYC), summing to 2.9 min.", "BoltzTraP2, band interpolation and Boltzmann transport (18 atoms, 28 bands, 6,552 irreducible k-points): 2.9 min on 32 vCPUs (AMD EPYC).", "Together these used 49 vCPU-hours."]}}